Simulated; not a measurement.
{"formula": "MgTi5S10", "space_group": "P-1", "property": "orbital make-up of the electronic states", "method": {"name": "r²SCAN, with Löwdin's projections of the states", "program": "our DFT code", "known_error": "In our tests on 61 crystals, our DFT code and VASP agreed within 0.05 eV on a centre and 1 point on a share nine times in ten, but another choice of orbitals often changes a share by 10 to 60% of itself, and typically moves a centre by 0.1 eV, or by 0.3 for an early metal's d and 0.7 for a metal's p."}, "notes": ["Our DFT code projects the states on free atoms' orbitals, made orthogonal by Löwdin's method, and our own script averages over energy, so counts and shares are approximate.", "A shell's centre is the mean energy of the middle 80% of its filled states, over all its element's atoms, and its marks are the means around their 10% and 90% points. Its count includes its share of the bonds, so a formally empty shell has one too.", "Energies are from the Fermi level, and states are counted down to −17 eV. A shell may have gaps between its marks, so its centre is a mean and needn't be a level. Weight in a distant band can pull a mark far out, and the centre too.", "Densities of states are of both spins, and are converged to about 5%, except beside narrow peaks and in dips. Those at the Fermi level are averaged over about 0.1 eV, so beside a steep edge they take in its tail.", "The rest of the states lies in shells that aren't named, such as most elements' outer s, or in no orbital, as between the atoms. Most metals' empty p shells aren't projected on, so their neighbours' counts and shares take in part of that weight."], "structure": {"cell": {"a": 5.936, "b": 7.042, "c": 8.512, "alpha": 109.54, "beta": 110.25, "gamma": 90.1}, "sites": [["Mg", "1a", 0, 0, 0], ["Ti", "1e", 0.5, 0.5, 0], ["Ti", "2i", 0.0979, 0.6932, 0.2136], ["Ti", "2i", 0.3092, 0.1033, 0.6], ["S", "2i", 0.014, 0.9638, 0.693], ["S", "2i", 0.193, 0.4408, 0.7057], ["S", "2i", 0.2114, 0.3579, 0.0912], ["S", "2i", 0.3828, 0.8364, 0.1074], ["S", "2i", 0.4145, 0.7614, 0.4982]], "relaxed_in": "r²SCAN", "starting_structure": "a guess, made by putting other elements into another crystal's structure, and relaxing or resizing it with learned potentials"}, "values": {"filled_shells": {"Ti 3d": {"electrons_per_atom": 2.7, "centre_eV": -3.6, "lower_mark_eV": null, "upper_mark_eV": -0.7}, "S 3p": {"electrons_per_atom": 4.7, "centre_eV": -3.7, "lower_mark_eV": -5.5, "upper_mark_eV": -2.0}}, "states_at_the_fermi_level_per_eV_per_atom": 0.46, "mean_states_per_eV_per_atom_in_ranges_from_the_fermi_level": {"−1.5 to 0 eV": 0.14, "−0.3 to 0 eV": 0.38, "0 to 0.3 eV": 0.68, "0 to 1.5 eV": 0.96}, "shares_at_the_fermi_level_percent": {"Ti 3d": 80, "S 3p": 15, "the rest": 5}, "states_at_the_fermi_level_per_eV_per_atom_of_its_element": {"Ti 3d": 1.19, "S 3p": 0.11}}, "ground_state": {"method": "r²SCAN", "program": "our DFT code", "energy_above_hull_meV_per_atom": 2, "magnetic_order": "none"}, "notes_on_the_results": {"notes": ["Part of Ti 3d lies far down, among the s bands, which pull its lower mark down to −8.4 eV, so that isn't given as a value.", "Within 1.5 eV of the Fermi level the density of states, per eV and atom and averaged over about 0.1 eV, is highest (1.60) at +1.25 eV. Unaveraged, it is under 0.002, as in a gap or a very light band, from about −0.78 to −0.43 eV.", "The remaining notes are on the crystal's structure and ground state.", "The ground state's Fermi level lies about 0.4 eV above a gap of about 0.4 eV, with 2 electrons between them for every 16 atoms."]}, "run_times": {"this_property": ["Our DFT code, r²SCAN single point with density of states (16 atoms, 210 k-points, 1,080-point k-mesh for the density of states): 1.7 min on 16 vCPUs (AMD EPYC)."]}}